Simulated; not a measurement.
{"series": "The cleavage of hcp Ru on (0 0 0 1), with guests on Ru sites, 1 in 2 cells", "what_changes": "the guest", "about": "These values are gathered from the members' own records, and the series may have further members that aren't given here. A pair of members is compared in the methods that have both. The methods disagree on it if two put it in opposite orders, each by more than any stated margin, and it's otherwise too close to tell if one is within that margin. Signs are counted likewise. A percentage is null where the mean size is within the margin. Agreement between methods doesn't show that they're right.", "quantities": [{"quantity": "the change in the relaxed work of separation, in eV for each guest", "methods_and_checks": ["The work of separation is the energy to part the crystal at a cut, per unit area, and so is the sum of the two new faces' energies. The rigid one moves the two sides apart with no atom relaxed, and the traction is its slope with the opening. The relaxed work's change for each guest is the guest's energy on the new face less that in the crystal, which is the segregation energy in Rice and Wang's theory of embrittlement. A negative one weakens the crystal. The number of guests is fixed, as in a fast fracture, and every cell is neutral. r²SCAN relaxed a member in VASP 6.6.1 (a patched build), and any other functional is a single point on its structures, strained to its own lattice but for HSE06 and r²SCAN+rVV10. On the cases calculated so far, the main method missed its check against published measurements, most of them taken from abstracts or at second hand: against solutes' measured enthalpies of segregation to elements' surfaces, the sign was right in 63 of 69. The size was off by 85% (0.33 eV) at the median of 30, and typically 1.7 times the measured one, and the order was right in 87% of the pairs whose measurements differ by over 30%."], "members": [{"member": "Al", "note": "From either of two starts, a single point for PBEsol's value kept under half the moments of the state that it repeats, so it may be another magnetic state's. From either of two starts, a single point for RPBE's value kept under half the moments of the state that it repeats, so it may be another magnetic state's. r²SCAN gave the host's atoms at the faces moments of up to 0.53 μB, though the crystal isn't a magnet. It tends to overstate metals' magnetism.", "r2SCAN": -0.81, "PBEsol": -0.88, "RPBE": -0.72, "r2SCAN+rVV10": -0.89}, {"member": "Co", "note": "From either of two starts, a single point for PBEsol's value kept under half the moments of the state that it repeats, so it may be another magnetic state's.", "r2SCAN": -0.37, "PBEsol": -0.2, "RPBE": -0.24, "r2SCAN+rVV10": -0.38}, {"member": "Cu", "note": "From either of two starts, a single point for PBEsol's value kept under half the moments of the state that it repeats, so it may be another magnetic state's. From either of two starts, a single point for RPBE's value kept under half the moments of the state that it repeats, so it may be another magnetic state's. r²SCAN gave the host's atoms at the faces moments of up to 0.93 μB, though the crystal isn't a magnet. It tends to overstate metals' magnetism.", "r2SCAN": -0.77, "PBEsol": -0.81, "RPBE": -0.78, "r2SCAN+rVV10": -0.8}, {"member": "Ta", "r2SCAN": -0.1, "PBEsol": -0.18, "RPBE": -0.05, "r2SCAN+rVV10": -0.12}], "agreement": {"margin": 0.03, "all methods": {"on_each_member's_sign": {"agree": 4, "disagree": 0}, "on_each_pair's_order": {"agree": 4, "disagree": 1, "too_close_to_tell": 1}}, "PBEsol against r2SCAN": {"on_each_member's_sign": {"agree": 4, "disagree": 0}, "on_each_pair's_order": {"agree": 5, "disagree": 0, "too_close_to_tell": 1}, "mean_difference": -0.005, "mean_absolute_difference_as_percent_of_the_mean_size": 17.6, "mean_absolute_difference_in_changes_between_members_as_percent_of_their_mean_size": 30.8}, "RPBE against r2SCAN": {"on_each_member's_sign": {"agree": 4, "disagree": 0}, "on_each_pair's_order": {"agree": 5, "disagree": 1}, "mean_difference": 0.065, "mean_absolute_difference_as_percent_of_the_mean_size": 13.7, "mean_absolute_difference_in_changes_between_members_as_percent_of_their_mean_size": 18.2}, "r2SCAN+rVV10 against r2SCAN": {"on_each_member's_sign": {"agree": 4, "disagree": 0}, "on_each_pair's_order": {"agree": 6, "disagree": 0}, "mean_difference": -0.035, "mean_absolute_difference_as_percent_of_the_mean_size": 6.8, "mean_absolute_difference_in_changes_between_members_as_percent_of_their_mean_size": 8.7}}}, {"quantity": "the change in the peak of the rigid traction, in per cent", "methods_and_checks": ["The work of separation is the energy to part the crystal at a cut, per unit area, and so is the sum of the two new faces' energies. The rigid one moves the two sides apart with no atom relaxed, and the traction is its slope with the opening. The relaxed work's change for each guest is the guest's energy on the new face less that in the crystal, which is the segregation energy in Rice and Wang's theory of embrittlement. A negative one weakens the crystal. The number of guests is fixed, as in a fast fracture, and every cell is neutral. r²SCAN relaxed a member in VASP 6.6.1 (a patched build), and any other functional is a single point on its structures, strained to its own lattice but for HSE06 and r²SCAN+rVV10. On the cases calculated so far, the main method missed its check against published measurements, most of them taken from abstracts or at second hand: against solutes' measured enthalpies of segregation to elements' surfaces, the sign was right in 63 of 69. The size was off by 85% (0.33 eV) at the median of 30, and typically 1.7 times the measured one, and the order was right in 87% of the pairs whose measurements differ by over 30%."], "members": [{"member": "Al", "note": "From either of two starts, a single point for PBEsol's value kept under half the moments of the state that it repeats, so it may be another magnetic state's. From either of two starts, a single point for RPBE's value kept under half the moments of the state that it repeats, so it may be another magnetic state's. r²SCAN gave the host's atoms at the faces moments of up to 0.53 μB, though the crystal isn't a magnet. It tends to overstate metals' magnetism.", "r2SCAN": -14.9, "PBEsol": -16.3, "RPBE": -15.3, "r2SCAN+rVV10": -15.3}, {"member": "Co", "note": "From either of two starts, a single point for PBEsol's value kept under half the moments of the state that it repeats, so it may be another magnetic state's.", "r2SCAN": -8.5, "PBEsol": -4.7, "RPBE": -7.3, "r2SCAN+rVV10": -8.3}, {"member": "Cu", "note": "From either of two starts, a single point for PBEsol's value kept under half the moments of the state that it repeats, so it may be another magnetic state's. From either of two starts, a single point for RPBE's value kept under half the moments of the state that it repeats, so it may be another magnetic state's. r²SCAN gave the host's atoms at the faces moments of up to 0.93 μB, though the crystal isn't a magnet. It tends to overstate metals' magnetism.", "r2SCAN": -16.9, "PBEsol": -16.4, "RPBE": -19.2, "r2SCAN+rVV10": -16.3}, {"member": "Ta", "r2SCAN": -3.8, "PBEsol": -5.1, "RPBE": -3.7, "r2SCAN+rVV10": -3.9}], "agreement": {"margin": 1.0, "all methods": {"on_each_member's_sign": {"agree": 4, "disagree": 0}, "on_each_pair's_order": {"agree": 4, "disagree": 0, "too_close_to_tell": 2}}, "PBEsol against r2SCAN": {"on_each_member's_sign": {"agree": 4, "disagree": 0}, "on_each_pair's_order": {"agree": 4, "disagree": 0, "too_close_to_tell": 2}, "mean_difference": 0.4, "mean_absolute_difference_as_percent_of_the_mean_size": 15.9, "mean_absolute_difference_in_changes_between_members_as_percent_of_their_mean_size": 38.1}, "RPBE against r2SCAN": {"on_each_member's_sign": {"agree": 4, "disagree": 0}, "on_each_pair's_order": {"agree": 6, "disagree": 0}, "mean_difference": -0.35, "mean_absolute_difference_as_percent_of_the_mean_size": 9.1, "mean_absolute_difference_in_changes_between_members_as_percent_of_their_mean_size": 24.1}, "r2SCAN+rVV10 against r2SCAN": {"on_each_member's_sign": {"agree": 4, "disagree": 0}, "on_each_pair's_order": {"agree": 5, "disagree": 0, "too_close_to_tell": 1}, "mean_difference": 0.075, "mean_absolute_difference_as_percent_of_the_mean_size": 2.9, "mean_absolute_difference_in_changes_between_members_as_percent_of_their_mean_size": 7.2}}}]}